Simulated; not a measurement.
{"material": "amorphous Si₆₉Ta₃₁ oxynitride with 6% N", "family": "silicate, aluminate and oxynitride glasses", "design": {"Al": 0, "Mg": 0, "Sr": 0, "La": 0, "Y": 0, "Sc": 0, "Ta": 31, "Ti": 0, "nitrogen": 6}, "nominal_atomic_percent": {"Si": 22.31, "Ta": 10.03, "O": 63.6, "N": 4.06}, "method": "One small cell of this glass, which a learned potential quenched from the melt. r²SCAN in the DFT code relaxed the atoms without spin, in a cell whose volume the potential had set, and HSE06 was run on the result. A gap lies between a cell's highest filled and lowest empty levels at Γ, so tail and defect states count. The formation energy is from the elements' crystals and O₂ and N₂ molecules, with no correction. The quench is many orders of magnitude faster than any real melt's, and the glass has no hydrogen or pores, so a deposited film may be denser or lighter. This composition may crystallise, unmix or lose nitrogen when it is really melted.", "check_against_measurements": "None of these values has been checked against measurements.", "atoms_in_the_cell": {"N": 4, "O": 50, "Si": 18, "Ta": 8}, "shows_crystalline_order": false, "formation_energy_ev_per_atom": -2.743, "r2scan_gap_ev": 2.928, "hse06_gap_ev": 3.984, "relaxation": {"converged": true, "steps": 10, "energy_change_ev": -0.213, "largest_force_left_ev_per_angstrom": 0.042}, "structure_from_the_learned_potential": {"cubic_cell_side_angstrom": 10.752, "positions_angstrom": {"N": [[2.966, 3.351, 0.412], [3.86, 5.902, 1.578], [5.943, 6.42, 6.256], [5.547, 3.65, 1.644]], "O": [[10.314, 7.737, 3.433], [4.509, 7.771, 4.149], [8.133, 3.544, 0.702], [3.372, 5.467, 5.064], [8.341, 0.478, 4.356], [6.738, 5.623, 10.689], [1.78, 4.806, 9.097], [8.746, 5.552, 5.039], [7.838, 2.388, 7.297], [2.109, 10.65, 10.062], [6.066, 3.131, 9.835], [9.65, 7.556, 6.828], [1.624, 2.178, 9.511], [3.975, 2.941, 5.362], [10.098, 1.197, 2.513], [1.416, 3.653, 4.939], [9.397, 8.195, 1.083], [10.102, 1.529, 8.236], [5.752, 1.232, 6.154], [4.171, 1.18, 10.16], [2.749, 7.072, 10.069], [5.24, 1.518, 3.446], [6.368, 0.773, 8.792], [9.333, 5.743, 0.42], [3.537, 0.392, 5.0], [10.381, 0.473, 0.036], [3.732, 8.377, 1.496], [9.565, 2.974, 4.255], [6.485, 6.219, 3.331], [0.562, 6.071, 5.282], [10.048, 9.696, 5.455], [6.256, 1.157, 0.858], [7.594, 2.279, 2.808], [8.565, 7.614, 9.235], [6.572, 7.874, 1.284], [10.082, 3.772, 6.897], [9.108, 3.893, 9.153], [1.826, 1.186, 1.409], [1.749, 0.089, 7.413], [1.252, 7.231, 1.471], [4.19, 8.846, 6.748], [0.481, 6.967, 8.752], [0.19, 3.76, 0.28], [7.731, 8.602, 4.913], [3.194, 3.762, 3.043], [7.789, 10.489, 6.798], [2.906, 6.611, 7.485], [0.584, 9.705, 2.038], [1.758, 8.613, 5.402], [10.414, 9.413, 8.62]], "Si": [[6.922, 1.039, 7.274], [4.696, 1.558, 4.969], [3.858, 4.142, 1.612], [9.419, 4.194, 10.71], [6.602, 4.055, 0.328], [5.726, 1.544, 10.092], [0.357, 0.467, 1.491], [9.95, 7.882, 8.394], [2.649, 1.421, 10.705], [0.021, 8.211, 1.933], [2.969, 3.973, 4.609], [6.123, 2.109, 2.21], [2.0, 6.387, 8.803], [9.252, 2.849, 7.941], [8.456, 10.014, 5.39], [2.8, 7.151, 0.93], [1.622, 3.677, 10.233], [8.921, 1.705, 3.466]], "Ta": [[5.08, 7.265, 2.393], [7.275, 6.72, 4.96], [10.399, 4.364, 5.212], [2.813, 9.946, 6.221], [8.034, 7.111, 0.225], [0.533, 0.276, 9.072], [4.164, 6.947, 5.975], [10.748, 7.883, 5.249]]}}, "structure_relaxed_by_dft": {"cubic_cell_side_angstrom": 10.752, "positions_angstrom": {"N": [[2.963, 3.365, 0.419], [3.858, 5.921, 1.576], [5.915, 6.405, 6.247], [5.567, 3.663, 1.622]], "O": [[10.304, 7.703, 3.446], [4.511, 7.798, 4.158], [8.142, 3.55, 0.691], [3.366, 5.49, 5.042], [8.298, 0.428, 4.334], [6.77, 5.629, 10.67], [1.753, 4.791, 9.08], [8.704, 5.482, 5.039], [7.869, 2.38, 7.297], [2.114, 10.656, 10.076], [6.091, 3.129, 9.821], [9.608, 7.579, 6.814], [1.619, 2.152, 9.551], [3.959, 2.977, 5.377], [10.109, 1.201, 2.517], [1.397, 3.691, 4.88], [9.384, 8.166, 1.102], [10.123, 1.532, 8.27], [5.77, 1.287, 6.159], [4.185, 1.196, 10.216], [2.724, 7.046, 10.066], [5.262, 1.574, 3.454], [6.354, 0.782, 8.792], [9.342, 5.763, 0.385], [3.567, 0.438, 5.006], [10.406, 0.447, 0.043], [3.699, 8.382, 1.487], [9.55, 2.879, 4.361], [6.511, 6.28, 3.329], [0.489, 6.069, 5.383], [10.034, 9.695, 5.468], [6.292, 1.182, 0.869], [7.627, 2.303, 2.814], [8.549, 7.625, 9.217], [6.543, 7.891, 1.238], [10.149, 3.765, 6.931], [9.095, 3.911, 9.142], [1.832, 1.183, 1.415], [1.783, 10.726, 7.415], [1.236, 7.229, 1.463], [4.136, 8.86, 6.735], [0.47, 6.956, 8.72], [0.18, 3.761, 0.269], [7.729, 8.572, 4.933], [3.237, 3.758, 3.036], [7.771, 10.492, 6.802], [2.907, 6.61, 7.48], [0.574, 9.696, 2.058], [1.776, 8.576, 5.303], [10.417, 9.391, 8.647]], "Si": [[6.925, 1.049, 7.285], [4.712, 1.611, 4.975], [3.879, 4.156, 1.604], [9.418, 4.205, 10.7], [6.623, 4.062, 0.301], [5.737, 1.554, 10.105], [0.373, 0.46, 1.503], [9.94, 7.875, 8.368], [2.664, 1.437, 10.732], [0.012, 8.197, 1.952], [2.966, 3.995, 4.588], [6.155, 2.139, 2.212], [1.99, 6.368, 8.784], [9.272, 2.842, 7.957], [8.445, 9.989, 5.409], [2.779, 7.147, 0.917], [1.62, 3.673, 10.229], [8.92, 1.663, 3.485]], "Ta": [[5.06, 7.323, 2.365], [7.274, 6.697, 4.963], [10.376, 4.337, 5.23], [2.795, 9.94, 6.139], [8.03, 7.122, 0.206], [0.559, 0.249, 9.1], [4.16, 6.954, 5.956], [0.016, 7.892, 5.252]]}}, "run_times": ["a learned potential's quench at 7 K/ps in LAMMPS, 4 melts to a run, 4 runs (399 atoms): 3,501 to 4,663 s each on 4 vCPUs (AMD EPYC).", "a learned potential's quench of 6 small cells in LAMMPS (80 atoms): 245 s on 4 vCPUs (AMD EPYC).", "r²SCAN relaxation, 6 runs (77 to 81 atoms): 41 to 98 s each on 16 vCPUs (AMD EPYC, Intel Xeon).", "r²SCAN single point, 6 runs (77 to 81 atoms): 6 to 21 s each on 16 vCPUs (AMD EPYC, Intel Xeon).", "HSE06 single point, 6 runs (77 to 81 atoms): 13 to 24 s each on 16 vCPUs (AMD EPYC)."]}